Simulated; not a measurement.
{"material": "Pm-3m HfRu(100) on R-3m Ba₃Nb₂O₈(01-12)", "family": "metals on semiconductors and insulators", "design": {"substrate": "Ba3Nb2O8", "film": "HfRu", "fit": 1}, "method": "One abrupt interface between two stoichiometric slabs in vacuum, at 0 K, with the film strained to the substrate. Indices are on the axes of each space group's standard setting. Each crystal was relaxed beforehand in r²SCAN+rVV10 in VASP. The learned potential PET-MAD ranked its faces and endings, and with D3 chose the arrangement, and but for magnetic metals and some other magnets set the film's thinning and inner displacements and each slab's far face, which DFT holds as they are. r²SCAN+rVV10 in our DFT code (PAW, 480 eV, dipole correction) relaxed up to 6 Å on each side of the interface, and the same atoms of each slab alone, for up to three pairs of endings. The values are those of the pair with the highest work of separation less the cost of its two cuts, which is the potential's less what the bare slabs gain in DFT. Band edges are those of the unstrained bulk crystals in HSE06, plus any spin–orbit shift from r²SCAN in VASP, lined up by the atoms' potentials in each slab's middle, and followed to the interface along any field there.", "check_against_measurements": {"summary": "The barriers were compared with published measurements on 249 pairs, whatever face was measured and with a pair's two barriers related by its measured gap, and were 0.45 eV off for electrons and 0.53 for holes (root mean square), with the largest misses on wide gaps. Their differences between two substrates under one metal beat predicting none, though for electrons only narrowly without the gaps of over 5 eV, but those between two metals on one substrate didn't: they were 0.44 eV off against 0.38, though 70% of those measured at 0.2 eV or more had the right sign. The works were compared with those of 62 pairs, mostly from liquid drops on ceramics or glass and then raised by 28% (the median by which the solid metals' calculated surface energies exceed their liquids' measured surface tensions), and were 0.76 J/m² too high on average, most of all on nitrides, SiC and diamond, and their differences were worse than predicting none (1.04 against 0.54 J/m²). The dipole is unchecked. Where two metals' barriers were calculated to differ by 0.65 eV or more, the measured difference was typically a third of that, so a ranking of metals is the calculation's, and may not hold in real contacts. The 25 electron barriers that were calculated at 0.6 eV or less, with 1.5 eV or more for holes, were 0.5 eV too low on average. About a fifth of the library was added after this comparison: most of its magnets, ordered alloys and semimetals, every crystal of over 24 atoms, and those with Pr, Nd or a noble gas. Eleven electron barriers with those metals, seven of them Cr's, were then 0.77 eV off, or 0.43 without Cr on BN, which was 2.2 eV too low. Three more were stopped unfinished.", "properties": {"electron barrier": {"bar": "missed, with an error in a change of substrate of 0.63 eV, against a bar of 0.40 and 1.31 for predicting no change", "least_change_taken_as_resolved": "0.65 eV"}, "hole barrier": {"bar": "missed, with an error in a change of substrate of 0.80 eV, against a bar of 0.40 and 1.71 for predicting no change", "least_change_taken_as_resolved": "0.8 eV"}}, "failed": {"a barrier's change between two metals on one substrate": "an error of 0.44 eV, against a bar of 0.40 and 0.38 for predicting no change", "work of separation": "an error in a change of 1.04 J/m², against a bar of 0.45 and 0.54 for predicting no change"}}, "warnings": ["Nothing tests whether the two crystals would react, or whether this interface could be grown. Other faces, endings or oxygen contents can give very different values."], "caution": "Some of these results are doubtful; see the notes after them.", "substrate": {"formula": "Ba3Nb2O8", "space_group": "R-3m", "lattice_lengths_A": [6.006, 6.006, 21.349], "face": "(01-12)", "cells_in_the_ending": 1, "outer_planes_before_relaxing": "O, BaO at 0.4 Å, Nb at 1.3 Å, BaO₂ at 2.1 Å", "hse06_gap_eV": 6.19, "r2scan_rvv10_gap_without_spin_orbit_coupling_eV": 5.24, "spin_orbit_coupling_included": true, "bare_ionisation_energy_eV": 6.84, "bare_electron_affinity_eV": 0.65}, "film": {"formula": "HfRu", "space_group": "Pm-3m", "lattice_lengths_A": [3.219, 3.219, 3.219], "face": "(100)", "cells_in_the_ending": 1, "outer_planes_before_relaxing": "Hf, Ru at 1.6 Å", "note": "The lattice lengths are the unstrained crystal's, and the bare levels the strained film's.", "bare_work_function_eV": 4.32}, "fit": "9 cells of HfRu(100) on 2 of Ba₃Nb₂O₈(01-12), with [01-3] along [20-2-1], in 95.1 Å² and 176 atoms; the film is strained by +4.8% and −2.8% in the plane and −0.2% along its normal", "values": {"electron_barrier_eV": 1.54, "hole_barrier_eV": 4.65, "work_of_separation_J_per_m2": 1.43, "shortest_distance_across_A": 2.05, "interface_dipole_eV": 2.13}, "standard_errors": {}, "definitions": {"electron_barrier_eV": "The substrate's conduction edge less the Fermi level.", "hole_barrier_eV": "The Fermi level less the substrate's valence edge.", "work_of_separation_J_per_m2": "The energy to part the interface into two relaxed slabs, with the film still strained.", "shortest_distance_across_A": "The shortest distance between an atom of the substrate and one of the film.", "interface_dipole_eV": "How far joining raises the film's levels against the substrate's, from where a common vacuum level puts them."}, "search": ["the learned potential PET-MAD, with D3's dispersion, relaxed 32 placings of 2 pairs of endings, and has a work of separation of 1.54 J/m² for this one", "Ba₃Nb₂O₈ ends, before relaxing and in one cell of its face, in O, BaO at 0.4 Å, Nb at 1.3 Å, BaO₂ at 2.1 Å", "HfRu ends, before relaxing and in one cell of its face, in Hf, Ru at 1.6 Å"], "other_endings": ["in the same DFT with HfRu ending in Ru, Hf at 1.6 Å, which ranks 0.41 J/m² behind: electron barrier 1.85 eV, hole barrier 4.34 eV, dipole +1.53 eV and work of separation 1.21 J/m² (its joined cell's furthest atom, of O, moved 1.66 Å; less sure, for a rearranged joined cell)"], "bonding": "shortest distance across 2.05 Å (Hf–O, the film's atom first); contacts within 1.17 times their covalent radii and 0.7 Å of both atoms' shortest: Hf–O 6.3 per nm² at 2.05–2.24 Å, Hf–Ba 3.2 per nm² at 3.28–3.74 Å, Ru–Ba 1.1 per nm² at 4.18 Å", "structure": {"cell_A": [[6.006, 7.916, 0.0], [-6.006, 7.916, 0.0], [0.0, 0.0, 44.8]], "symbols": "O Ba O Nb O O Ba O O Nb O Ba O O Ba O Nb O O Ba O O Nb O Ba O O Ba O Nb O O Ba O O Nb O Ba O O Ba O Nb O O Ba O O Nb O Ba O O Ba O Nb O O Ba O O Nb O Ba O O Ba O Nb O O Ba O O Nb O Ba O O Ba O Nb O O Ba O O Nb O Ba O O Ba O Nb O O Ba O O Nb O Ba O Ru Hf Ru Hf Ru Hf Ru Hf Ru Hf Ru Hf Ru Hf Ru Hf Ru Hf Ru Hf Ru Hf Ru Hf Ru Hf Ru Hf Ru Hf Ru Hf Ru Hf Ru Hf Ru Hf Ru Hf Ru Hf Ru Hf Ru Hf Ru Hf Ru Hf Ru Hf Ru Hf Ru Hf Ru Hf Ru Hf Ru Hf Ru Hf Ru Hf Ru Hf Ru Hf Ru Hf", "substrate_atoms": 104, "positions_from_the_learned_potential_A": [[-0.55, 5.89, 6.67], [3.14, 4.95, 7.24], [-0.54, 8.77, 7.64], [-0.05, 7.05, 8.0], [1.66, 3.4, 8.83], [-1.54, 11.51, 8.97], [-2.75, 9.05, 9.11], [4.79, 6.67, 9.41], [1.79, 6.82, 8.47], [0.08, 3.26, 9.82], [-0.06, 1.65, 10.72], [3.02, 5.16, 10.86], [0.24, 4.55, 11.13], [2.93, 7.82, 11.47], [-0.0, 7.21, 11.82], [-2.96, 10.8, 12.03], [-3.0, 9.13, 12.79], [-1.5, 13.6, 13.5], [1.5, 5.68, 13.5], [0.0, 3.36, 13.67], [-4.51, 8.95, 13.85], [-1.5, 8.95, 13.85], [3.0, 5.5, 14.56], [-3.0, 11.77, 15.36], [-0.0, 15.37, 15.54], [3.0, 6.83, 15.85], [0.0, 2.17, 16.17], [-3.0, 9.46, 16.49], [-0.0, 13.06, 16.66], [0.0, 3.49, 17.47], [-4.5, 7.96, 18.18], [-1.51, 7.96, 18.18], [3.0, 5.64, 18.35], [-1.51, 11.23, 18.52], [1.51, 3.31, 18.52], [-0.0, 7.78, 19.23], [0.03, 6.09, 19.96], [-3.01, 9.65, 20.21], [-0.0, 1.14, 20.61], [2.98, 4.32, 20.83], [-0.03, 3.81, 21.0], [3.17, 7.3, 21.12], [3.04, 5.72, 22.03], [-1.51, 10.04, 23.32], [-4.4, 9.93, 23.19], [5.81, 7.89, 23.21], [1.41, 5.66, 22.92], [-1.39, 13.4, 22.96], [-3.02, 9.89, 24.39], [-2.29, 8.32, 25.44], [0.01, 11.99, 24.5], [-3.1, 11.65, 25.11], [-0.55, 13.81, 6.67], [-2.87, 4.95, 7.24], [-0.54, 0.85, 7.64], [-0.05, 14.97, 8.0], [1.66, 11.31, 8.83], [-1.54, 3.59, 8.97], [3.26, 9.05, 9.11], [-1.22, 6.67, 9.41], [-4.22, 6.82, 8.47], [0.08, 11.17, 9.82], [-0.06, 9.57, 10.72], [-2.98, 5.16, 10.86], [0.24, 12.46, 11.13], [-3.07, 7.82, 11.47], [-0.0, 15.13, 11.82], [3.04, 10.8, 12.03], [3.0, 9.13, 12.79], [-1.5, 5.68, 13.5], [1.5, 13.6, 13.5], [-0.0, 11.28, 13.67], [1.5, 8.95, 13.85], [4.51, 8.95, 13.85], [-3.0, 5.5, 14.56], [3.0, 11.77, 15.36], [-0.0, 7.45, 15.54], [-3.0, 6.83, 15.85], [-0.0, 10.09, 16.17], [3.0, 9.46, 16.49], [-0.0, 5.15, 16.66], [-0.0, 11.41, 17.47], [1.51, 7.96, 18.18], [4.5, 7.96, 18.18], [-3.0, 5.64, 18.35], [-1.51, 3.31, 18.52], [1.51, 11.23, 18.52], [-0.0, 15.7, 19.23], [0.07, 13.98, 19.89], [3.0, 9.66, 20.15], [0.04, 9.08, 20.59], [-2.92, 4.38, 20.91], [0.06, 11.76, 21.01], [-2.72, 7.37, 21.34], [-2.95, 5.75, 22.18], [-1.4, 2.45, 23.36], [1.56, 10.15, 23.23], [-0.05, 7.87, 23.02], [1.4, 13.58, 23.01], [-1.46, 5.59, 23.26], [3.05, 10.04, 24.31], [3.42, 8.15, 24.63], [0.25, 4.13, 24.48], [2.75, 11.63, 25.49], [1.22, 8.6, 38.13], [-1.11, 9.05, 36.84], [1.23, 8.61, 35.13], [-1.11, 9.05, 33.6], [1.23, 8.6, 31.94], [-1.11, 9.06, 30.35], [1.22, 8.56, 28.76], [-1.07, 8.96, 27.06], [3.89, 10.36, 38.13], [1.56, 10.8, 36.84], [3.89, 10.37, 35.13], [1.56, 10.81, 33.6], [3.89, 10.37, 31.92], [1.56, 10.8, 30.36], [3.88, 10.36, 28.69], [1.7, 10.57, 27.15], [0.56, 4.21, 38.13], [-1.78, 4.65, 36.84], [0.56, 4.21, 35.13], [-1.78, 4.65, 33.6], [0.55, 4.21, 31.92], [-1.79, 4.65, 30.34], [0.54, 4.19, 28.63], [-2.08, 4.6, 27.05], [3.23, 5.97, 38.13], [0.89, 6.41, 36.84], [3.23, 5.97, 35.13], [0.89, 6.41, 33.6], [3.23, 5.96, 31.93], [0.88, 6.39, 30.4], [3.23, 5.97, 28.68], [0.84, 6.44, 27.3], [-0.11, 15.64, 38.13], [3.56, 8.17, 36.84], [-0.11, 15.64, 35.13], [3.56, 8.17, 33.6], [-0.11, 15.65, 31.93], [3.55, 8.15, 30.32], [-0.11, 15.67, 28.78], [3.47, 8.07, 26.66], [-3.45, 9.48, 38.13], [0.22, 2.01, 36.84], [-3.45, 9.49, 35.13], [0.22, 2.01, 33.6], [-3.45, 9.5, 31.92], [0.21, 2.02, 30.36], [-3.45, 9.47, 28.67], [0.11, 1.82, 27.19], [-0.78, 11.24, 38.13], [-3.11, 11.68, 36.84], [-0.78, 11.25, 35.13], [-3.11, 11.69, 33.6], [-0.77, 11.24, 31.92], [-3.11, 11.69, 30.36], [-0.77, 11.24, 28.62], [-3.09, 11.69, 27.15], [1.89, 13.0, 38.13], [-0.44, 13.44, 36.84], [1.89, 13.01, 35.13], [-0.44, 13.45, 33.6], [1.89, 13.01, 31.92], [-0.44, 13.44, 30.4], [1.9, 13.03, 28.68], [-0.36, 13.65, 27.32], [-1.45, 6.84, 38.13], [-3.78, 7.29, 36.84], [-1.44, 6.85, 35.13], [-3.78, 7.29, 33.6], [-1.45, 6.85, 31.92], [-3.77, 7.3, 30.33], [-1.46, 6.87, 28.66], [-3.68, 7.53, 26.89]], "relaxed_positions_A": [[-0.55, 5.89, 6.67], [3.14, 4.95, 7.24], [-0.54, 8.77, 7.64], [-0.05, 7.05, 8.0], [1.66, 3.4, 8.83], [-1.54, 11.51, 8.97], [-2.75, 9.05, 9.11], [4.79, 6.67, 9.41], [1.79, 6.82, 8.47], [0.08, 3.26, 9.82], [-0.06, 1.65, 10.72], [3.02, 5.16, 10.86], [0.24, 4.55, 11.13], [2.93, 7.82, 11.47], [-0.0, 7.21, 11.82], [-2.96, 10.8, 12.03], [-3.0, 9.13, 12.79], [-1.5, 13.6, 13.5], [1.5, 5.68, 13.5], [0.0, 3.36, 13.67], [-4.51, 8.95, 13.85], [-1.5, 8.95, 13.85], [3.0, 5.5, 14.56], [-3.0, 11.77, 15.36], [0.0, 15.37, 15.54], [3.0, 6.83, 15.85], [0.0, 2.17, 16.17], [-3.0, 9.46, 16.49], [0.0, 13.06, 16.66], [0.0, 3.49, 17.47], [-4.5, 7.96, 18.18], [-1.51, 7.96, 18.18], [3.0, 5.64, 18.35], [-1.51, 11.23, 18.52], [1.51, 3.31, 18.52], [0.0, 7.78, 19.23], [0.06, 6.07, 19.89], [-3.02, 9.68, 20.3], [-0.0, 1.16, 20.59], [3.01, 4.38, 20.81], [-0.02, 3.82, 21.03], [3.23, 7.34, 21.16], [3.05, 5.74, 22.05], [-1.58, 10.02, 23.08], [-4.39, 10.03, 22.99], [5.81, 7.94, 23.12], [1.43, 5.68, 22.93], [-1.39, 13.4, 22.99], [-3.04, 9.93, 24.24], [-2.25, 8.46, 25.38], [0.04, 12.01, 24.51], [-3.01, 11.6, 25.09], [-0.55, 13.81, 6.67], [-2.87, 4.95, 7.24], [-0.54, 0.85, 7.64], [-0.05, 14.97, 8.0], [1.66, 11.31, 8.83], [-1.54, 3.59, 8.97], [3.26, 9.05, 9.11], [-1.22, 6.67, 9.41], [-4.22, 6.82, 8.47], [0.08, 11.17, 9.82], [-0.06, 9.57, 10.72], [-2.98, 5.16, 10.86], [0.24, 12.46, 11.13], [-3.07, 7.82, 11.47], [-0.0, 15.13, 11.82], [3.04, 10.8, 12.03], [3.0, 9.13, 12.79], [-1.5, 5.68, 13.5], [1.5, 13.6, 13.5], [0.0, 11.28, 13.67], [1.5, 8.95, 13.85], [4.51, 8.95, 13.85], [-3.0, 5.5, 14.56], [3.0, 11.77, 15.36], [0.0, 7.45, 15.54], [-3.0, 6.83, 15.85], [0.0, 10.09, 16.17], [3.0, 9.46, 16.49], [0.0, 5.15, 16.66], [0.0, 11.41, 17.47], [1.51, 7.96, 18.18], [4.5, 7.96, 18.18], [-3.0, 5.64, 18.35], [-1.51, 3.31, 18.52], [1.51, 11.23, 18.52], [0.0, 15.7, 19.23], [0.04, 13.97, 19.87], [2.98, 9.68, 20.21], [0.07, 9.07, 20.59], [-2.92, 4.33, 20.9], [0.02, 11.75, 21.06], [-2.84, 7.27, 21.07], [-2.96, 5.75, 22.09], [-1.42, 2.5, 23.28], [1.6, 10.18, 23.12], [0.01, 7.93, 23.11], [1.41, 13.6, 22.95], [-1.45, 5.67, 23.14], [3.04, 10.04, 24.28], [3.44, 8.19, 24.67], [0.19, 4.13, 24.44], [2.84, 11.68, 25.44], [1.23, 8.64, 38.06], [-1.1, 9.08, 36.77], [1.23, 8.65, 35.06], [-1.1, 9.09, 33.52], [1.23, 8.65, 31.87], [-1.1, 9.1, 30.29], [1.25, 8.61, 28.69], [-1.04, 9.01, 27.05], [3.9, 10.4, 38.06], [1.57, 10.84, 36.77], [3.9, 10.4, 35.06], [1.56, 10.85, 33.52], [3.9, 10.41, 31.86], [1.57, 10.84, 30.28], [3.9, 10.4, 28.63], [1.69, 10.63, 27.06], [0.56, 4.24, 38.06], [-1.77, 4.69, 36.77], [0.56, 4.25, 35.06], [-1.77, 4.69, 33.52], [0.56, 4.25, 31.86], [-1.78, 4.69, 30.28], [0.55, 4.22, 28.6], [-2.08, 4.65, 27.04], [3.23, 6.0, 38.06], [0.9, 6.44, 36.77], [3.23, 6.01, 35.06], [0.9, 6.45, 33.52], [3.23, 6.01, 31.87], [0.9, 6.44, 30.33], [3.24, 6.0, 28.63], [0.86, 6.47, 27.27], [-0.1, 15.68, 38.06], [3.57, 8.2, 36.77], [-0.1, 15.68, 35.06], [3.57, 8.21, 33.52], [-0.1, 15.69, 31.88], [3.57, 8.2, 30.27], [-0.09, 15.71, 28.74], [3.49, 8.2, 26.72], [-3.44, 9.52, 38.06], [0.23, 2.05, 36.77], [-3.44, 9.52, 35.06], [0.23, 2.05, 33.52], [-3.43, 9.53, 31.86], [0.23, 2.07, 30.35], [-3.45, 9.52, 28.64], [0.18, 1.92, 27.2], [-0.77, 11.28, 38.06], [-3.11, 11.72, 36.77], [-0.77, 11.28, 35.06], [-3.11, 11.73, 33.52], [-0.77, 11.28, 31.86], [-3.1, 11.73, 30.32], [-0.77, 11.29, 28.58], [-3.08, 11.71, 27.14], [1.9, 13.04, 38.06], [-0.44, 13.48, 36.77], [1.9, 13.04, 35.06], [-0.44, 13.49, 33.52], [1.9, 13.05, 31.85], [-0.44, 13.48, 30.34], [1.9, 13.1, 28.61], [-0.35, 13.7, 27.3], [-1.44, 6.88, 38.06], [-3.77, 7.32, 36.77], [-1.44, 6.89, 35.06], [-3.77, 7.33, 33.52], [-1.44, 6.89, 31.85], [-3.76, 7.33, 30.27], [-1.46, 6.89, 28.6], [-3.7, 7.62, 26.78]], "largest_force_eV_per_A": 0.062}, "notes_on_the_results": {"known_limit": "Against measurements of liquid metals on crystals with a gap, this method's works of separation did worse than predicting no change. They are those of ideal, clean faces, and can be many times the measured ones, above all on diamond, SiC and nitrides. Our DFT code often warns that a k-mesh, which is shifted off Γ, lacks the crystal's symmetry. For 107 bulk crystals with that warning, the HSE06 gaps were within 0.1 eV of VASP's. Its effect on the slabs is untested. "}, "run_times": ["structure search with the learned potential PET-MAD and D3 (176 atoms): 497 s on 16 vCPUs (AMD EPYC).", "r²SCAN+rVV10 potentials and edges of a bulk crystal in our DFT code (13 atoms): 6 s on 16 vCPUs (AMD EPYC).", "HSE06 band edges of a bulk crystal in our DFT code (13 atoms): 11 s on 16 vCPUs (AMD EPYC).", "r²SCAN+rVV10 relaxation of a slab in our DFT code, 5 runs (72 to 176 atoms): 119 to 1,971 s each on 16 vCPUs (AMD EPYC, Intel Xeon).", "r²SCAN+rVV10 single point of a slab in our DFT code, 2 runs (176 atoms): 314 to 383 s each on 60 vCPUs (AMD EPYC).", "r²SCAN+rVV10 single point of a slab in our DFT code, 3 runs (72 to 104 atoms): 108 to 371 s each on 16 vCPUs (AMD EPYC, Intel Xeon)."]}